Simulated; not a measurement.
{"reaction": "MoO2(acac)2 + AlH(CH3)2 → MoH(O)2(acac) + Al(acac)(CH3)2", "what": "Exchange of ligands in the gas: acac on Mo changes places with H on the Al of AlH(CH3)2.", "abbreviations": {"acac": "acetylacetonate, C5H7O2"}, "about": "One reaction of two uncharged molecules in the gas. The first is a precursor for atomic layer or chemical vapour deposition, a fragment of one or the product of its earlier exchanges, and the other a co-reactant, etchant, by-product or radical that it may meet. Such reactions run where doses overlap, and are only analogues of those on a surface. The reaction was listed by rule, so the same pair may react faster in another way, and its molecules may never have been made. Each is taken as a monomer, though some, such as BH3 and many of Al's, dimerise. Formulas show which atoms are joined, and no multiple bonds.", "method": {"program": "PySCF 2.15.1, in Gaussian basis sets with density fitting. Elements beyond Kr have scalar-relativistic core potentials, and lighter ones no relativity.", "search": "The learned potential OrbMol-v2 searched each molecule's shapes, conformers and spins. It sought the path from random guesses with the bonds half made, and by drawing the free molecules together, and followed each saddle down on both sides. Isomers of one complex are taken to interconvert freely.", "structures": "The lowest few forms of each molecule and the lowest path's saddles were relaxed in ωB97X-D3(BJ), in def2-TZVP with def2-SVP on C and H. So were that path's intermediates, and the reactants' complex and the deepest one where the potential binds them by over 34 kJ/mol, in one whole spin. That functional also gave the harmonic vibrations (by finite differences), the dipoles, the Mayer bond orders and the Hirshfeld charges, whose free atoms are spherical, spin-restricted Hartree–Fock ones. A structure that is marked as repeated is ωB97X-V's instead, as are its vibrations.", "energies": "Single points on those structures in def2-TZVPD, with no counterpoise correction. ωB97M-V is the main method, and each molecule has the spin that is lowest in it. Open shells are unrestricted, and so is a singlet saddle, pair's complex or molecule with a partly filled d shell, where ωB97X-D3(BJ) finds that lower. Those states were tested for stability only in that functional, from which the others start. The d⁰ molecules of Cr, Ru and Os were tested too, unless a doubt says otherwise, but are taken as open shells only where all four functionals prefer that by 8 kJ/mol or more, since exact exchange favours it. Other singlet molecules are restricted and untested. r²SCAN has no exact exchange, and usually puts barriers too low. Spin–orbit coupling is left out, but for the levels of free O, OH and halogen atoms, which are from separate first-order PBE0 runs in our DFT code.", "thermal_terms": "Ideal gases at 1 bar, of rigid rotors with unscaled harmonic vibrations, each in one conformer. The entropy of modes under about 100 cm⁻¹ is damped by Grimme's formula. All the methods share these terms.", "rates": "Transition-state theory from the free reactants over each saddle, with Eckart's tunnelling. That is in series with their meeting, as hard spheres 5 Å across, and with the products' parting, by detailed balance with such a meeting (or for a single product, with its falling apart at kT/h). They're forward rates, in the limit of high pressure, with any complex in a steady state. An error of 10 kJ/mol changes one eightfold at 300 °C. The shared entropies' error can be tenfold too, and isn't in the spread."}, "known_errors": ["Against measurements on small molecules, ωB97M-V missed three of our five marks. Its reaction enthalpies are off by 7 kJ/mol on average (8%) in 27 cases with no transition metal, which passed, and by 20 (24%) in 14 with one, which missed. Its 16 rates of abstraction are off threefold on average, which passed. Its 12 other rates are off twentyfold, and their changes between like cases by 106%, which missed. The worst are its only two of transition metals: Ti(NMe2)4 with NH3 is ten million times too slow, for no known reason, and Fe(CO)4 with H2, which changes spin, 20,000 times too fast. Its 20 activation energies are off by 7 kJ/mol (42%), which missed. In that order CCSD(T), which lacks that Ti case, is off by 6%, 16%, elevenfold, eightfold and 21%. Four more cases have no calculated rate. Nearly all the rates are of silanes and germanes, and none is of Mo, W, Ru, Rh or Ir, nor of an exchange between centres, a silylation, an addition to an oxo or a transfer of O.", "In 47 random cases with a rate, most of them small, a separate search from other random starts gave one over ten times higher in 1 (2%), by 300,000 times, and over ten times lower in 2.", "DFT refines only the potential's lowest saddle for a stage, unless that fails. "], "molecules": {"MoO2(acac)2": {"spin": "singlet", "reacting_bonds": ["Mo–O 2.00 Å, order 0.58; summed over that group's 2 donor atoms, 0.95"], "charges_e": ["Mo +0.93"], "dipole_D": 7.13, "symmetry_number": 2}, "AlH(CH3)2": {"spin": "singlet", "reacting_bonds": ["Al–H 1.59 Å, order 0.94"], "charges_e": ["Al +0.55"], "dipole_D": 0.75, "symmetry_number": 2}, "MoH(O)2(acac)": {"spin": "singlet", "reacting_bonds": ["Mo–H 1.70 Å, order 0.92"], "charges_e": ["Mo +0.86"], "dipole_D": 7.34, "symmetry_number": 1}, "Al(acac)(CH3)2": {"spin": "singlet", "reacting_bonds": ["Al–O 1.85 Å, order 0.67; summed over that group's 2 donor atoms, 1.34"], "charges_e": ["Al +0.50"], "dipole_D": 4.59, "symmetry_number": 2}}, "reaction_enthalpy_at_298_K_kJ_mol": {"ωB97M-V": -146.9, "PW6B95-D3(BJ)": -144.3, "PBE0-D3(BJ)": -145.3, "r²SCAN-D4": -135.0, "range": "11.9 kJ/mol, 8% of their mean size", "signs": "agree"}, "of_which_zero_point_kJ_mol": 5.6, "reaction_entropy_at_298_K_J_mol_K": 11.4, "ωB97M-V_reaction_free_energy_at_1_bar_kJ_mol": {"100 °C": -151.4, "200 °C": -153.0, "300 °C": -154.5, "400 °C": -156.1}, "paths": [{"whole_spin": "singlet", "tries": 248, "path": "The lowest that one search found. A lower one may exist.", "another_search": "Those tries were in two searches, of which the other gave a path that DFT didn't confirm whole.", "stages": [{"saddle_between": "the reactants' complex and an intermediate with both the old and the new bonds, by descents in DFT", "imaginary_mode_cm-1": "72i", "enthalpy_over_the_free_reactants_at_298_K_kJ_mol": {"ωB97M-V": -65.0, "PW6B95-D3(BJ)": -72.6, "PBE0-D3(BJ)": -67.0, "r²SCAN-D4": -66.4, "range": "7.6 kJ/mol, 11% of their mean size", "signs": "agree"}, "of_which_zero_point_kJ_mol": 8.8, "entropy_at_298_K_J_mol_K": -203.0, "parting": ["Mo–O 2.03 Å, order 0.50; summed over that group's 2 donor atoms, 0.61", "Al–H 1.60 Å, order 0.78"], "forming": ["Mo–H 2.68 Å, order 0.17", "Al–O 1.90 Å, order 0.49"], "charge_on_the_first_reactants_atoms_e": 0.3, "structure_Å": "Mo 0.00 0.00 0.00; C -0.90 -0.03 -4.28; H -1.91 0.42 -4.19; H -0.43 0.32 -5.20; H -1.04 -1.12 -4.31; C -0.12 0.34 -3.06; O -0.52 -0.20 -1.98; C 0.95 1.25 -3.14; H 1.22 1.65 -4.11; C 1.68 1.64 -2.02; C 2.82 2.61 -2.15; H 2.53 3.55 -1.66; H 3.70 2.21 -1.61; H 3.08 2.81 -3.20; O 1.44 1.24 -0.83; C -0.80 4.15 2.59; H -1.89 4.07 2.57; H -0.47 4.46 3.60; H -0.51 4.91 1.85; C -0.21 2.82 2.20; O -0.41 2.41 1.01; C 0.53 2.07 3.13; H 0.66 2.48 4.13; C 1.16 0.87 2.82; C 2.03 0.18 3.84; H 2.08 0.73 4.79; H 3.04 0.07 3.42; H 1.64 -0.83 4.01; O 1.10 0.26 1.69; O 0.53 -1.57 -0.06; O -1.55 -0.08 0.61; Al -1.29 3.28 -0.44; C -0.06 4.76 -0.94; H -0.48 5.76 -0.71; H 0.91 4.69 -0.43; H 0.15 4.76 -2.03; C -3.12 3.74 0.11; H -3.57 2.97 0.76; H -3.21 4.71 0.62; H -3.77 3.81 -0.79; H -1.19 1.98 -1.36"}, {"no_saddle_in_DFT": "The potential has one between an intermediate with both the old and the new bonds and the products' complex. DFT converged one from it, but its descents didn't reach those minima.", "electronic_energy_of_the_potentials_saddle_over_the_free_reactants_kJ_mol": {"ωB97M-V": -93.8, "PW6B95-D3(BJ)": -103.9, "PBE0-D3(BJ)": -101.3, "r²SCAN-D4": -98.2, "range": "10.1 kJ/mol, 10% of their mean size", "signs": "agree"}}], "lowest_complexes_found": [{"what": "the products' complex", "enthalpy_over_the_free_reactants_at_298_K_kJ_mol": {"ωB97M-V": -186.8, "PW6B95-D3(BJ)": -186.0, "PBE0-D3(BJ)": -184.5, "r²SCAN-D4": -173.2, "range": "13.6 kJ/mol, 7% of their mean size", "signs": "agree"}, "entropy_at_298_K_J_mol_K": -177.3, "parting": ["Mo–O 4.32 Å, order 0.00", "Al–H 6.38 Å, order 0.00"], "forming": ["Mo–H 1.70 Å, order 0.92", "Al–O 1.84 Å, order 0.70; summed over that group's 2 donor atoms, 1.38"], "charge_on_the_first_reactants_atoms_e": 0.07}]}], "rates": {"caution": "Some of these results are doubtful; see the notes after them.", "°C": [100, 200, 300, 400], "log10_rate_constant_cm3_per_molecule_and_s": {"ωB97M-V": [-9.5, -9.8, -10.7, -11.4], "PW6B95-D3(BJ)": [-9.5, -9.5, -10.1, -10.8], "PBE0-D3(BJ)": [-9.5, -9.7, -10.5, -11.3], "r²SCAN-D4": [-9.5, -9.8, -10.6, -11.3], "range": [0.0, 0.3, 0.6, 0.6]}, "ωB97M-V_log10_chance_per_collision": [0.0, -0.4, -1.3, -2.0], "ωB97M-V_limited_at_300_°C_by": "a saddle", "ωB97M-V_tunnelling_factor_at_the_highest_saddle": [1.0, 1.0, 1.0, 1.0], "notes_on_the_results": {"caution": ["The other search's path has no rate, and may lie lower, so the real rate may be far higher than the one given."]}}, "doubts": ["Some of these results are doubtful; see the notes after them."], "notes_on_the_results": {"doubts": ["A stage of the singlet path has no saddle in DFT, and its rate takes that stage to be no bottleneck.", "Its highest saddle lies below the free reactants in electronic energy, where transition-state theory overstates the rate. No barrier was sought on the way into the complex before it.", "The other search's path has no rate, and may lie lower, so the real rate may be far higher than the one given."]}, "run_times": ["search over shapes, conformers and spins, with the learned potential OrbMol-v2 (31 atoms): 189 s on 16 vCPUs (AMD EPYC).", "ωB97X-D3(BJ) relaxations and vibrations, and single points in four functionals, in PySCF (31 atoms): 3,719 s on 32 vCPUs (AMD EPYC).", "search over shapes, conformers and spins, with the learned potential OrbMol-v2, 3 runs (10 to 23 atoms): 15 to 71 s each on 4 vCPUs (AMD EPYC).", "ωB97X-D3(BJ) relaxations and vibrations, and single points in four functionals, in PySCF (10 atoms): 106 s on 4 vCPUs (AMD EPYC).", "ωB97X-D3(BJ) relaxations and vibrations, and single points in four functionals, in PySCF, 2 runs (18 to 23 atoms): 1,320 to 1,598 s each on 8 vCPUs (AMD EPYC, Intel Xeon).", "search for a reaction's path, with the learned potential OrbMol-v2, 2 runs (41 atoms): 4,381 to 5,753 s each on 16 vCPUs (AMD EPYC).", "a saddle search in PySCF, with no result as it passed its time limit: 60,004 s on 32 vCPUs (AMD EPYC).", "a saddle search in PySCF, with no result as it passed its time limit: 60,004 s on 60 vCPUs (Intel Xeon).", "ωB97X-D3(BJ) relaxation of a complex, its vibrations, and single points in four functionals, in PySCF, 5 runs (41 atoms): 15,161 to 28,623 s each on 32 vCPUs (AMD EPYC, Intel Xeon).", "ωB97X-V relaxation of a complex, its vibrations, and single points in four functionals, in PySCF, 2 runs (41 atoms): 22,026 to 32,918 s each on 32 vCPUs (AMD EPYC).", "ωB97X-D3(BJ) saddle search and vibrations, and single points in four functionals, in PySCF, 2 runs (41 atoms): 26,518 to 34,967 s each on 32 vCPUs (AMD EPYC)."]}